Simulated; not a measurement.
{"formula": "Fr2VAs2", "space_group": "Ibam", "property": "altermagnetism and spin splitting", "method": {"name": "r²SCAN+rVV10", "program": "dft", "known_error": "Its classing of a given order agreed with a second analysis for all 137 antiferromagnets in our tests, so it is as sure as the calculated order and structure."}, "notes": ["These values belong to the calculated collinear order, which may well not be the real one, and another order would have others.", "In the calculated order, spins are parallel out to 6.37 Å, and opposed in all of the V–V pairs at 7.85 Å and in half at 8.34 Å. The real crystal's pattern can be another.", "The values leave out spin–orbit coupling.", "The remaining notes are on the crystal's structure and ground state.", "Nearly all the compounds of Fr from which the hull is built are copies of like elements' compounds, so a missing competing phase is likelier than usual.", "r²SCAN+rVV10 can choose the wrong magnetic order, or give one to a crystal that really has none."], "caution": "The crystal's structure or ground state is in some doubt; see the notes after the results.", "values": {"is_altermagnet": false, "largest_spin_moment_within_a_sphere_μB": 1.34}, "structure": {"cell": {"a": 7.853, "b": 14.708, "c": 6.371}, "sites": [["Fr", "8j", 0.155, 0.344, 0], ["V", "4a", 0, 0, 0.25], ["As", "8j", 0.1639, 0.0879, 0]], "relaxed_in": "r²SCAN+rVV10", "starting_structure": "a guess, made by putting other elements into another crystal's structure, with its cell estimated from like compounds, by learned potentials and a fit to DFT's volumes"}, "ground_state": {"method": "r²SCAN+rVV10", "program": "dft", "energy_above_hull_meV_per_atom": 0, "magnetic_order": "antiferromagnetic", "kind_of_order_is_decided_in_this_method": false}, "notes_on_the_results": {"notes": ["It isn't an altermagnet, since a translation takes one spin's atoms to the other's, which makes the two spins' bands the same at every k-point. None of the orders that were searched is one.", "The remaining notes are on the crystal's structure and ground state.", "The magnetic order is undecided, since the lowest states are too close to rank with confidence.", "The ground state's band edges weren't searched for again with spin–orbit coupling, so its gap with that may be too wide.", "Calculated moments can open a gap as narrow as this crystal's in one that is really a metal, as r²SCAN's do in TaSe₂, though a real gap may also be wider."]}}